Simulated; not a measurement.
{"formula": "La2MnO2Se2", "space_group": "P-4m2", "property": "magnetic ground state among collinear orders", "method": {"name": "r²SCAN", "program": "dft", "known_error": "On insulators without a U in our tests, it told rightly whether a magnet has a net moment or is an antiferromagnet in 124 of 135, missed measured ordered moments by 0.4 μB on average, and gave an order to 9 of 22 that really have none. Its competing phases and elements may have used any of our builds. Put on one zero, their energies agreed within 0.13 meV per atom in nine of ten, but about one magnetic run in fifty ended in another state."}, "notes": ["The moments are spins alone, and a site's is that within a sphere whose radius is about 0.4 of its atom's shortest bond."], "caution": "Some of these results are doubtful; see the notes after them.", "structure": {"cell": {"a": 4.052, "c": 9.099}, "sites": [["La", "2g", 0, 0.5, 0.3642], ["Mn", "1a", 0, 0, 0], ["O", "1c", 0.5, 0.5, 0.5], ["O", "1d", 0, 0, 0.5], ["Se", "2g", 0, 0.5, 0.831]], "relaxed_in": "r²SCAN", "starting_structure": "a guess, made by putting other elements into another crystal's structure, and relaxing or resizing it with learned potentials"}, "values": {"magnetic_order": "antiferromagnetic", "kind_of_order_is_decided_in_this_method": true, "net_moment_μB_per_formula_unit": 0.0, "site_moments_μB": {"Mn": [4.21, -4.21]}, "list_of_orders": [{"order": "the ground state's order (spins opposed in all of the Mn–Mn pairs at 4.06 Å and all at 9.16 Å)", "energy_meV_per_magnetic_atom": -101}, {"order": "spins opposed in all of the Mn–Mn pairs at 4.06 Å and none at 9.16 Å", "energy_meV_per_magnetic_atom": -101}, {"order": "spins opposed in half of the Mn–Mn pairs at 4.06 Å and none at 9.16 Å", "energy_meV_per_magnetic_atom": -51}, {"order": "spins opposed in half of the Mn–Mn pairs at 4.06 Å and all at 9.16 Å", "energy_meV_per_magnetic_atom": -51}, {"order": "parallel spins", "energy_meV_per_magnetic_atom": 0}]}, "ground_state": {"method": "r²SCAN", "program": "dft", "energy_above_hull_meV_per_atom": 0}, "notes_on_the_results": {"notes": ["By their coarse meshes of k-points, the list's energies can be several meV off.", "Spins are opposed in all of the Mn–Mn pairs at 4.05 Å and in none at 5.73 Å. The spins form alternating (111) layers, 2.7 Å apart.", "This is the lowest state found from six collinear starts. The list's distances and energies, per Mn, are from rougher runs with fewer k-points, on the structure relaxed from parallel spins. With the two compared states relaxed and with the full k-points, this state lies 106 meV per Mn below parallel spins. The list leaves out further states, from −0.4 up.", "Without a U, the gap in r²SCAN of a compound with moments on an open d shell can be several times too narrow."]}}